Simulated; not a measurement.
{"material": "I-42d SiO₂(101) on C2/c SnNb₂O₆(001)", "family": "junctions of semiconductors and insulators", "design": {"substrate": "SnNb2O6", "film": "SiO2 I-42d", "fit": 1}, "method": "One abrupt interface between two stoichiometric slabs in vacuum, at 0 K, with the film strained to the substrate. Indices are on the axes of each space group's standard setting. Each crystal was relaxed beforehand in r²SCAN+rVV10 in VASP. The learned potential PET-MAD ranked its faces and endings, and with D3 chose the arrangement, and but for magnetic metals and some other magnets set the film's thinning and inner displacements and each slab's far face, which DFT holds as they are. r²SCAN+rVV10 in our DFT code (PAW, 480 eV, dipole correction) relaxed up to 6 Å on each side of the interface, and the same atoms of each slab alone, for up to three pairs of endings. The values are those of the pair with the highest work of separation less the cost of its two cuts, which is the potential's less what the bare slabs gain in DFT. That pair's bare film is then compared, by its shape, with a table, made once beforehand, of the substrates that this library's calculations relaxed for the same cut of its face. Here the most like of them lies clearly above the lowest in a cell that tiles this one, of those with no more paired anions. So the film is also started from that lowest slab, strained to fit, and relaxed and run in the same way as the search's. It ends 0.60 J/m² lower, so the work of separation, the film's bare levels and the dipole are that film's. The field that carries the film's band edges to the interface in the joined cell is still fitted with the search's own film. Band edges are those of the unstrained bulk crystals in HSE06, plus any spin–orbit shift, lined up by the atoms' potentials in each slab's middle, and followed to the interface along any field there. The spin–orbit shifts of SnNb₂O₆ are from r²SCAN in VASP.", "check_against_measurements": {"summary": "The valence offsets were compared with published measurements on 103 pairs, whatever face was measured, and the conduction offsets on 40, many of them derived from measured gaps. They were 0.91 and 0.93 eV off (root mean square). Half of the valence offsets were within 0.38 eV, but 19 missed by over 1 eV, and the worst by 3.9 eV. Sorted afterwards, those with a face that is said to be made neutral by a partly filled plane, or with a warning of a field, did no better than predicting no change, and those with a gap of over 6 eV were about 1.2 eV off. The work and the dipole are unchecked. About a fifth of the library was added after this comparison: most of its magnets, ordered alloys and semimetals, every crystal of over 24 atoms, and those with Pr, Nd or a noble gas.", "properties": {"valence offset": {"bar": "missed, with a mean error in a change of 0.92 eV, against a bar of 0.35 and 1.76 for predicting no change", "least_change_taken_as_resolved": "0.95 eV"}, "conduction offset": {"bar": "missed, with a mean error in a change of 0.70 eV, against a bar of 0.35 and 1.42 for predicting no change", "least_change_taken_as_resolved": "0.95 eV"}}}, "known_limit": "Our DFT code often warns that a k-mesh, which is shifted off Γ, lacks the crystal's symmetry. For 107 bulk crystals with that warning, the HSE06 gaps were within 0.1 eV of VASP's. Its effect on the slabs is untested.", "warnings": ["Nothing tests how far the two crystals would react in time, or whether this interface could be grown. Other faces, endings or oxygen contents can give very different values."], "caution": "Some of these results are doubtful; see the notes after them.", "substrate": {"formula": "SnNb2O6", "space_group": "C2/c", "lattice_lengths_A": [17.081, 4.876, 5.55], "face": "(001)", "cells_in_the_ending": 1, "outer_planes_before_relaxing": "O₂, NbO at 0.5 Å, Sn at 1.0 Å, NbO at 1.5 Å", "on_the_relaxed_bare_face": "each element's outermost atom lies at a depth of 0.0 Å for O, 0.9 Å for Sn and 1.0 Å for Nb", "hse06_gap_eV": 2.48, "r2scan_rvv10_gap_without_spin_orbit_coupling_eV": 1.91, "spin_orbit_coupling_included": true, "bare_ionisation_energy_eV": 6.87, "bare_electron_affinity_eV": 4.39}, "film": {"formula": "SiO2", "space_group": "I-42d", "lattice_lengths_A": [4.886, 4.886, 7.298], "face": "(101)", "cells_in_the_ending": 2, "outer_planes_before_relaxing": "O, O at 0.4 Å, Si₂O at 0.9 Å, O₂ at 2.5 Å", "on_the_relaxed_bare_face": "each element's outermost atom lies at a depth of 0.0 Å for O and 1.2 Å for Si", "note": "The lattice lengths are the unstrained crystal's, and the bare levels the strained film's.", "hse06_gap_eV": 7.83, "r2scan_rvv10_gap_without_spin_orbit_coupling_eV": 6.53, "spin_orbit_coupling_included": false, "bare_ionisation_energy_eV": 9.63, "bare_electron_affinity_eV": 1.8}, "fit": "4 cells of SiO₂(101) on 2 of SnNb₂O₆(001), with [010] along [010], in 83.3 Å² and 246 atoms; the film is strained by −0.2% and −2.8% in the plane and +0.4% along its normal", "values": {"valence_offset_eV": -2.92, "conduction_offset_eV": 2.43, "work_of_separation_J_per_m2": 1.54, "shortest_distance_across_A": 1.63, "interface_dipole_eV": -0.15, "alignment": "straddling (type I), with the lower conduction edge in SnNb₂O₆ and the higher valence edge in SnNb₂O₆"}, "standard_errors": {"valence_offset_eV": 0.09, "conduction_offset_eV": 0.09, "interface_dipole_eV": 0.09}, "definitions": {"valence_offset_eV": "The film's valence edge less the substrate's.", "conduction_offset_eV": "The film's conduction edge less the substrate's.", "work_of_separation_J_per_m2": "The energy to part the interface into two relaxed slabs, with the film still strained.", "shortest_distance_across_A": "The shortest distance between an atom of the substrate and one of the film.", "interface_dipole_eV": "How far joining raises the film's levels against the substrate's, from where a common vacuum level puts them.", "standard_errors": "Rough allowances for tied endings, a field in a slab, charge in r²SCAN's bands or a semimetal's gap on the k-mesh. They aren't statistical, and leave out the method's own error."}, "search": ["the learned potential PET-MAD, with D3's dispersion, relaxed 64 placings of 2 pairs of endings, and has a work of separation of 2.01 J/m² for this one, against its own bare slabs", "SnNb₂O₆ ends, before relaxing and in one cell of its face, in O₂, NbO at 0.5 Å, Sn at 1.0 Å, NbO at 1.5 Å", "SiO₂(101) is made neutral by a partly filled outer plane, and ends, before relaxing and in 2 cells of its face, in O, O at 0.4 Å, Si₂O at 0.9 Å, O₂ at 2.5 Å"], "other_endings": ["with SiO₂ ending in O, Si₂O₂ at 1.6 Å, O₂ at 2.0 Å, Si₂O₂ at 2.5 Å, the search's own cells rank 1.36 J/m² behind in the same DFT, and that pair was taken no further"], "bonding": "shortest distance across 1.63 Å (Si–O, the film's atom first); contacts within 1.17 times their covalent radii and 0.7 Å of both atoms' shortest: Si–O 2.4 per nm² at 1.63–1.64 Å, O–Nb 2.4 per nm² at 1.87–1.93 Å", "structure": {"cell_A": [[4.876, 0.0, 0.0], [0.0, 17.081, 0.0], [0.0, 0.0, 56.0]], "symbols": "O O O Nb Sn Nb O O O O O O Nb Sn Nb O O O O O O Nb Sn Nb O O O O O O Nb Sn Nb O O O O O O Nb Sn Nb O O O O O O Nb Sn Nb O O O O O O Nb Sn Nb O O O O O O Nb Sn Nb O O O O O O Nb Sn Nb O O O O O O Nb Sn Nb O O O O O O Nb Sn Nb O O O O O O Nb Sn Nb O O O O O O Nb Sn Nb O O O O O O Nb Sn Nb O O O O O O Si Si O O Si Si O O O O O O Si Si O O Si Si O O O O O O Si Si O O Si Si O O O O O O Si Si O O Si Si O O O O O O Si Si O O Si Si O O O O O O Si Si O O Si Si O O O O O O Si Si O O Si Si O O O O O O Si Si O O Si Si O O O O O O Si Si O O Si Si O O O O O O Si Si O O Si Si O O O", "substrate_atoms": 126, "positions_from_the_learned_potential_A": [[4.75, 6.46, 7.6], [0.65, 2.14, 7.53], [2.38, 4.91, 7.97], [1.28, 3.51, 8.56], [4.08, 0.7, 8.46], [3.73, 6.06, 8.92], [4.61, 4.17, 9.38], [2.89, 7.75, 9.36], [2.35, 2.57, 9.71], [0.16, 6.47, 10.46], [4.58, 1.61, 10.45], [2.63, 5.0, 10.88], [3.7, 3.21, 11.12], [1.14, 0.26, 11.38], [1.24, 5.94, 11.85], [0.29, 4.01, 12.06], [2.05, 7.57, 12.29], [2.65, 2.64, 12.5], [4.67, 6.34, 13.24], [0.39, 1.47, 13.37], [2.13, 5.03, 13.69], [1.17, 3.12, 13.84], [3.74, 0.22, 14.25], [3.61, 5.86, 14.66], [4.57, 3.95, 14.81], [2.83, 7.51, 15.12], [2.24, 2.64, 15.26], [0.2, 6.29, 16.01], [4.49, 1.42, 16.15], [2.75, 4.98, 16.46], [3.71, 3.07, 16.61], [1.14, 0.17, 17.02], [1.27, 5.81, 17.43], [0.31, 3.9, 17.58], [2.05, 7.46, 17.9], [2.64, 2.59, 18.03], [4.67, 6.24, 18.79], [0.39, 1.37, 18.92], [2.13, 4.93, 19.24], [1.17, 3.02, 19.38], [3.74, 0.12, 19.8], [3.61, 5.76, 20.21], [4.57, 3.86, 20.36], [2.83, 7.41, 20.67], [2.24, 2.54, 20.81], [0.23, 6.17, 21.57], [4.49, 1.3, 21.72], [2.79, 4.88, 22.02], [3.74, 2.96, 22.19], [1.17, 0.06, 22.52], [1.28, 5.64, 22.96], [0.37, 3.81, 23.12], [2.03, 7.36, 23.44], [2.74, 2.48, 23.63], [4.79, 6.25, 24.39], [0.54, 1.26, 24.53], [2.21, 4.76, 24.84], [1.29, 2.89, 25.1], [3.76, 0.01, 25.11], [3.68, 5.67, 25.73], [4.7, 3.72, 25.72], [2.74, 7.19, 26.14], [2.31, 2.4, 26.71], [2.31, 15.0, 7.6], [3.09, 10.69, 7.53], [4.82, 13.45, 7.97], [3.72, 12.05, 8.56], [1.65, 9.24, 8.46], [1.29, 14.6, 8.92], [2.17, 12.71, 9.38], [0.45, 16.29, 9.36], [4.79, 11.11, 9.71], [2.6, 15.01, 10.46], [2.14, 10.15, 10.45], [0.2, 13.54, 10.88], [1.26, 11.75, 11.12], [3.58, 8.8, 11.38], [3.68, 14.48, 11.85], [2.73, 12.55, 12.06], [4.49, 16.11, 12.29], [0.22, 11.18, 12.5], [2.24, 14.88, 13.24], [2.83, 10.01, 13.37], [4.57, 13.57, 13.69], [3.61, 11.66, 13.84], [1.3, 8.76, 14.25], [1.17, 14.4, 14.66], [2.13, 12.49, 14.81], [0.39, 16.05, 15.12], [4.67, 11.18, 15.26], [2.64, 14.83, 16.01], [2.05, 9.96, 16.15], [0.31, 13.52, 16.46], [1.27, 11.61, 16.61], [3.58, 8.71, 17.02], [3.71, 14.35, 17.43], [2.75, 12.44, 17.58], [4.49, 16.0, 17.9], [0.2, 11.13, 18.03], [2.24, 14.78, 18.79], [2.83, 9.91, 18.92], [4.57, 13.47, 19.24], [3.61, 11.56, 19.38], [1.3, 8.66, 19.8], [1.17, 14.3, 20.21], [2.13, 12.4, 20.36], [0.39, 15.95, 20.67], [4.67, 11.08, 20.81], [2.62, 14.77, 21.54], [1.99, 9.84, 21.73], [0.29, 13.43, 22.03], [1.21, 11.5, 22.22], [3.54, 8.63, 22.56], [3.64, 14.22, 22.95], [2.73, 12.34, 23.08], [4.49, 15.91, 23.37], [0.18, 11.04, 23.67], [2.33, 14.79, 24.38], [2.83, 9.77, 24.5], [4.46, 13.33, 24.77], [3.48, 11.44, 25.06], [1.3, 8.4, 25.24], [0.99, 14.25, 25.6], [2.03, 12.35, 25.6], [0.33, 15.91, 26.0], [3.99, 10.91, 26.85], [2.4, 4.18, 48.47], [4.49, 5.45, 47.16], [2.17, 14.42, 46.34], [3.02, 4.7, 47.19], [0.63, 14.74, 46.21], [3.28, 3.67, 45.89], [0.52, 16.27, 45.74], [1.15, 16.86, 44.33], [3.72, 4.01, 44.42], [2.32, 0.91, 44.41], [0.14, 5.18, 44.5], [4.23, 2.67, 43.69], [1.81, 15.59, 43.56], [4.76, 0.21, 43.47], [2.54, 4.59, 43.46], [3.55, 1.25, 43.37], [1.28, 5.56, 43.3], [2.96, 1.14, 41.89], [0.52, 5.41, 41.89], [1.04, 5.49, 40.36], [3.48, 1.22, 40.36], [2.24, 15.11, 40.28], [4.68, 2.3, 40.28], [4.08, 16.9, 39.85], [1.64, 4.09, 39.85], [4.68, 5.88, 39.41], [2.24, 1.61, 39.41], [3.48, 15.49, 39.33], [1.05, 2.68, 39.33], [2.96, 15.58, 37.81], [0.52, 2.77, 37.81], [1.04, 2.85, 36.29], [3.48, 15.66, 36.29], [2.24, 3.93, 36.21], [4.68, 16.74, 36.21], [4.08, 5.72, 35.77], [1.64, 1.44, 35.77], [4.68, 3.23, 35.33], [2.24, 16.05, 35.33], [3.48, 4.31, 35.25], [1.05, 0.04, 35.25], [2.96, 4.4, 33.73], [0.52, 0.13, 33.73], [0.36, 0.44, 32.15], [3.42, 4.7, 32.23], [1.31, 1.69, 31.73], [0.02, 5.34, 32.38], [3.38, 3.35, 31.36], [0.78, 16.2, 31.33], [3.74, 0.79, 31.65], [2.45, 5.75, 31.48], [2.75, 1.9, 31.03], [0.89, 6.08, 31.24], [2.51, 1.86, 29.4], [0.27, 5.54, 29.86], [0.34, 4.74, 28.47], [2.76, 2.94, 28.2], [4.3, 3.4, 28.4], [1.9, 4.32, 28.32], [0.94, 13.83, 27.43], [2.4, 12.72, 48.47], [4.49, 13.99, 47.16], [2.17, 5.88, 46.34], [3.02, 13.24, 47.19], [0.63, 6.2, 46.21], [3.28, 12.21, 45.89], [0.52, 7.73, 45.74], [1.15, 8.32, 44.33], [3.72, 12.55, 44.42], [2.32, 9.45, 44.41], [0.14, 13.72, 44.5], [4.23, 11.22, 43.69], [1.81, 7.05, 43.56], [4.76, 8.75, 43.47], [2.54, 13.13, 43.46], [3.55, 9.79, 43.37], [1.28, 14.1, 43.3], [2.96, 9.68, 41.89], [0.52, 13.95, 41.89], [1.04, 14.03, 40.36], [3.48, 9.76, 40.36], [2.24, 6.57, 40.28], [4.68, 10.84, 40.28], [4.08, 8.36, 39.85], [1.64, 12.63, 39.85], [4.68, 14.42, 39.41], [2.24, 10.15, 39.41], [3.48, 6.95, 39.33], [1.05, 11.22, 39.33], [2.96, 7.04, 37.81], [0.52, 11.31, 37.81], [1.04, 11.39, 36.29], [3.48, 7.12, 36.29], [2.24, 12.47, 36.21], [4.68, 8.2, 36.21], [4.08, 14.26, 35.77], [1.64, 9.99, 35.77], [4.68, 11.78, 35.33], [2.24, 7.5, 35.33], [3.48, 12.85, 35.25], [1.05, 8.58, 35.25], [2.96, 12.94, 33.73], [0.52, 8.67, 33.73], [0.47, 9.0, 32.15], [3.58, 13.29, 32.3], [1.42, 10.18, 31.57], [0.25, 13.77, 32.37], [3.34, 12.01, 31.35], [0.76, 7.68, 31.28], [3.82, 9.44, 31.91], [2.74, 14.57, 31.78], [2.93, 10.47, 31.05], [1.19, 14.66, 31.37], [3.23, 10.25, 29.45], [1.05, 14.01, 29.92], [1.4, 13.02, 28.72], [3.88, 11.34, 28.43], [0.52, 11.67, 28.9], [2.96, 12.67, 28.55], [4.72, 5.77, 27.34]], "relaxed_positions_A": [[4.75, 6.46, 7.6], [0.65, 2.14, 7.53], [2.38, 4.91, 7.97], [1.28, 3.51, 8.56], [4.08, 0.7, 8.46], [3.73, 6.06, 8.92], [4.61, 4.17, 9.38], [2.89, 7.75, 9.36], [2.35, 2.57, 9.71], [0.16, 6.47, 10.46], [4.58, 1.61, 10.45], [2.63, 5.0, 10.88], [3.7, 3.21, 11.12], [1.14, 0.26, 11.38], [1.24, 5.94, 11.85], [0.29, 4.01, 12.06], [2.05, 7.57, 12.29], [2.65, 2.64, 12.5], [4.67, 6.34, 13.24], [0.39, 1.47, 13.37], [2.13, 5.03, 13.69], [1.17, 3.12, 13.84], [3.74, 0.22, 14.25], [3.61, 5.86, 14.66], [4.57, 3.95, 14.81], [2.83, 7.51, 15.12], [2.24, 2.64, 15.26], [0.2, 6.29, 16.01], [4.49, 1.42, 16.15], [2.75, 4.98, 16.46], [3.71, 3.07, 16.61], [1.14, 0.17, 17.02], [1.27, 5.81, 17.43], [0.31, 3.9, 17.58], [2.05, 7.46, 17.9], [2.64, 2.59, 18.03], [4.67, 6.24, 18.79], [0.39, 1.37, 18.92], [2.13, 4.93, 19.24], [1.17, 3.02, 19.38], [3.74, 0.12, 19.8], [3.61, 5.76, 20.21], [4.57, 3.86, 20.36], [2.83, 7.41, 20.67], [2.24, 2.54, 20.81], [0.23, 6.18, 21.57], [4.51, 1.32, 21.71], [2.79, 4.89, 22.02], [3.74, 2.97, 22.18], [1.18, 0.06, 22.51], [1.28, 5.65, 22.97], [0.37, 3.81, 23.12], [2.06, 7.35, 23.45], [2.73, 2.5, 23.62], [4.79, 6.27, 24.38], [0.52, 1.27, 24.52], [2.22, 4.77, 24.84], [1.28, 2.89, 25.09], [3.76, -0.02, 25.11], [3.68, 5.68, 25.72], [4.7, 3.74, 25.72], [2.75, 7.2, 26.14], [2.3, 2.41, 26.71], [2.31, 15.0, 7.6], [3.09, 10.69, 7.53], [4.82, 13.45, 7.97], [3.72, 12.05, 8.56], [1.65, 9.24, 8.46], [1.29, 14.6, 8.92], [2.17, 12.71, 9.38], [0.45, 16.29, 9.36], [4.79, 11.11, 9.71], [2.6, 15.01, 10.46], [2.14, 10.15, 10.45], [0.2, 13.54, 10.88], [1.26, 11.75, 11.12], [3.58, 8.8, 11.38], [3.68, 14.48, 11.85], [2.73, 12.55, 12.06], [4.49, 16.11, 12.29], [0.22, 11.18, 12.5], [2.24, 14.88, 13.24], [2.83, 10.01, 13.37], [4.57, 13.57, 13.69], [3.61, 11.66, 13.84], [1.3, 8.76, 14.25], [1.17, 14.4, 14.66], [2.13, 12.49, 14.81], [0.39, 16.05, 15.12], [4.67, 11.18, 15.26], [2.64, 14.83, 16.01], [2.05, 9.96, 16.15], [0.31, 13.52, 16.46], [1.27, 11.61, 16.61], [3.58, 8.71, 17.02], [3.71, 14.35, 17.43], [2.75, 12.44, 17.58], [4.49, 16.0, 17.9], [0.2, 11.13, 18.03], [2.24, 14.78, 18.79], [2.83, 9.91, 18.92], [4.57, 13.47, 19.24], [3.61, 11.56, 19.38], [1.3, 8.66, 19.8], [1.17, 14.3, 20.21], [2.13, 12.4, 20.36], [0.39, 15.95, 20.67], [4.67, 11.08, 20.81], [2.62, 14.77, 21.55], [2.02, 9.85, 21.72], [0.3, 13.42, 22.02], [1.21, 11.5, 22.21], [3.56, 8.63, 22.55], [3.64, 14.22, 22.96], [2.74, 12.35, 23.08], [4.52, 15.89, 23.38], [0.2, 11.05, 23.67], [2.35, 14.8, 24.39], [2.81, 9.8, 24.49], [4.48, 13.33, 24.77], [3.5, 11.44, 25.05], [1.32, 8.4, 25.24], [1.0, 14.25, 25.61], [2.07, 12.37, 25.62], [0.33, 15.9, 26.01], [4.0, 10.9, 26.85], [2.39, 4.18, 48.46], [4.49, 5.45, 47.15], [2.16, 14.42, 46.33], [3.01, 4.69, 47.18], [0.62, 14.73, 46.21], [3.27, 3.66, 45.89], [0.51, 16.27, 45.73], [1.14, 16.86, 44.32], [3.71, 4.01, 44.41], [2.32, 0.9, 44.4], [0.13, 5.18, 44.5], [4.23, 2.67, 43.68], [1.8, 15.59, 43.55], [4.75, 0.2, 43.46], [2.53, 4.59, 43.45], [3.54, 1.24, 43.36], [1.27, 5.55, 43.29], [2.95, 1.14, 41.88], [0.51, 5.41, 41.88], [1.04, 5.49, 40.35], [3.47, 1.22, 40.35], [2.23, 15.11, 40.27], [4.67, 2.3, 40.27], [4.07, 16.89, 39.84], [1.63, 4.08, 39.84], [4.67, 5.87, 39.4], [2.23, 1.6, 39.4], [3.47, 15.49, 39.32], [1.04, 2.68, 39.32], [2.95, 15.57, 37.8], [0.51, 2.76, 37.8], [1.04, 2.85, 36.28], [3.47, 15.66, 36.28], [2.23, 3.92, 36.2], [4.67, 16.73, 36.2], [4.07, 5.71, 35.76], [1.63, 1.44, 35.76], [4.67, 3.23, 35.32], [2.23, 16.04, 35.32], [3.47, 4.31, 35.24], [1.04, 0.04, 35.24], [2.95, 4.39, 33.72], [0.51, 0.12, 33.72], [0.37, 0.44, 32.14], [3.41, 4.71, 32.22], [1.32, 1.68, 31.74], [-0.0, 5.36, 32.39], [3.39, 3.35, 31.36], [0.77, 16.2, 31.32], [3.74, 0.79, 31.65], [2.43, 5.75, 31.48], [2.75, 1.91, 31.01], [0.88, 6.09, 31.24], [2.5, 1.85, 29.4], [0.25, 5.53, 29.87], [0.33, 4.74, 28.47], [2.75, 2.94, 28.2], [4.29, 3.39, 28.41], [1.89, 4.31, 28.34], [0.89, 13.8, 27.42], [2.39, 12.72, 48.46], [4.49, 13.99, 47.15], [2.16, 5.88, 46.33], [3.01, 13.23, 47.18], [0.62, 6.19, 46.21], [3.27, 12.2, 45.89], [0.51, 7.73, 45.73], [1.14, 8.31, 44.32], [3.71, 12.55, 44.41], [2.32, 9.44, 44.4], [0.13, 13.72, 44.5], [4.23, 11.21, 43.68], [1.8, 7.05, 43.55], [4.75, 8.74, 43.46], [2.53, 13.13, 43.45], [3.54, 9.78, 43.36], [1.27, 14.09, 43.29], [2.95, 9.68, 41.88], [0.51, 13.95, 41.88], [1.04, 14.03, 40.35], [3.47, 9.76, 40.35], [2.23, 6.57, 40.27], [4.67, 10.84, 40.27], [4.07, 8.35, 39.84], [1.63, 12.62, 39.84], [4.67, 14.41, 39.4], [2.23, 10.14, 39.4], [3.47, 6.95, 39.32], [1.04, 11.22, 39.32], [2.95, 7.03, 37.8], [0.51, 11.3, 37.8], [1.04, 11.39, 36.28], [3.47, 7.12, 36.28], [2.23, 12.46, 36.2], [4.67, 8.19, 36.2], [4.07, 14.25, 35.76], [1.63, 9.98, 35.76], [4.67, 11.77, 35.32], [2.23, 7.5, 35.32], [3.47, 12.85, 35.24], [1.04, 8.58, 35.24], [2.95, 12.93, 33.72], [0.51, 8.66, 33.72], [0.46, 9.0, 32.14], [3.57, 13.3, 32.29], [1.42, 10.19, 31.57], [0.24, 13.77, 32.37], [3.33, 12.02, 31.34], [0.75, 7.69, 31.27], [3.81, 9.46, 31.91], [2.74, 14.58, 31.79], [2.93, 10.47, 31.04], [1.18, 14.65, 31.36], [3.21, 10.25, 29.45], [1.06, 14.01, 29.91], [1.39, 13.01, 28.72], [3.88, 11.34, 28.42], [0.51, 11.66, 28.92], [2.95, 12.67, 28.55], [4.71, 5.77, 27.34]], "largest_force_eV_per_A": 0.041}, "notes_on_the_results": {"warnings": ["The slab of SiO₂ carries a field, by which its levels are put 0.59 eV higher at the interface than in its middle. The values are less sure for that.", "Alone, the slab of SiO₂ has states deep in its gap, as a face that isn't fully reconstructed does. Its bare levels, the dipole and the work may therefore be far from a real surface's, and so may the line-up where the crystals hardly bond.", "The joined cell has rearranged, moving an atom of Si in SiO₂ by 1.8 Å, and another search could end elsewhere.", "Alone, the slab of SiO₂ has rearranged, moving an atom of O by 2.6 Å. Its bare levels are that slab's, and the work is measured against it.", "The joined cell is the search's own, and wasn't started again from the lower bare film, so it may not be the lowest. A lower one would have a higher work, and could have another line-up and dipole.", "The comparison with measurements had each search's own bare slabs and joined cell, so it doesn't test a work that is found this way."]}, "run_times": ["structure search with the learned potential PET-MAD and D3 (246 atoms): 929 s on 16 vCPUs (Intel Xeon).", "r²SCAN+rVV10 potentials and edges of a bulk crystal in our DFT code, 2 runs (6 to 18 atoms): 6 to 25 s each on 16 vCPUs (AMD EPYC, Intel Xeon).", "HSE06 band edges of a bulk crystal in our DFT code (18 atoms): 12 s on 60 vCPUs (AMD EPYC).", "HSE06 band edges of a bulk crystal in our DFT code (6 atoms): 8 s on 16 vCPUs (AMD EPYC).", "r²SCAN+rVV10 relaxation of a slab in our DFT code, 5 runs (120 to 246 atoms): 122 to 1,386 s each on 16 vCPUs (AMD EPYC, Intel Xeon).", "r²SCAN+rVV10 single point of a slab in our DFT code, 5 runs (120 to 246 atoms): 71 to 449 s each on 16 vCPUs (AMD EPYC, Intel Xeon).", "r²SCAN+rVV10 relaxation of the film that starts from the table's slab in our DFT code (120 atoms): 231 s on 16 vCPUs (Intel Xeon).", "r²SCAN+rVV10 single point of the film that starts from the table's slab in our DFT code (120 atoms): 191 s on 16 vCPUs (Intel Xeon).", "HSE06 band edges of SnNb₂O₆, at listed points and over the zone, in our DFT code (18 atoms): 18 s on 16 vCPUs (AMD EPYC).", "HSE06 band edges of SiO₂, at listed points and over the zone, in our DFT code (6 atoms): 9 s on 16 vCPUs (AMD EPYC)."]}